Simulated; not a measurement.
{"subject": "Diffusion of W along the coincidence interface of Ru(0001) with N-terminated wurtzite AlN(000-1)", "series": ["Solutes and the host's own atoms diffusing along the coincidence interface of Ru(0001) with N-terminated wurtzite AlN(000-1), in which the moving element changes", "Diffusion of W along interfaces of Ru (hcp), in which the liner or cap changes"], "method": "Plane-wave PAW r²SCAN, at a cutoff of 510 eV, with no spin–orbit coupling, zero-point energy, tunnelling or entropy. The periodic cell has 156 sites and one defect, 9.4 Å from its images. Its size is fixed, as are the atoms at its second interface, 15.0 Å away through the Ru and 10.3 Å on the other side. The perfect crystal's cell has 96 sites, and meshes that are about as dense. A learned potential proposed the defect's forms and the hops between them, some of several atoms at once, from 4.5 Å into the Ru, where heights are negative, to 1.0 Å beyond the interface. The guest wasn't tried on the sites of the AlN or inside that, where it may lie lower. An optimiser of ours then relaxed on r²SCAN's forces the forms that might be lowest, and the forms and saddles of the lowest routes, aiming at 0.03 eV/Å, on 6 k-points and with a Gaussian smearing of 0.25 eV. Those runs had no spin. It passed by those of the host's hops that the potential, corrected by the case's DFT results, put about 0.3 eV or more under their route's top. Hops in which atoms pass from site to site in a ring round the cell were left out. Each relaxed hop was traced from end to end, in steps that move no atom by more than about 1 Å, so a short one may have no points but its ends and its top. No frequencies were calculated. Each energy is a single point on 31 k-points, with a search for lower electronic states, extrapolated from a smearing of 0.15 eV. There the program solves a few k-points and interpolates to the rest, and the search's trials take a coarser mesh. The other methods are such single points on r²SCAN's deciding structures, on 31 k-points, scaled to their own volume of Ru: PBEsol (480 eV, lengths × 0.9954) and RPBE (480 eV, lengths × 1.0116). Lengths, charges and moments are r²SCAN's. A route is a chain of hops that carries W on without end, at least partly along the named direction, and its migration barrier is its highest point over that defect's lowest form. A guest and its vacancy or extra atom travel together, within about half the cell's width, so routes on which they part are left out. Each activation energy counts from the lowest state in its own cell, so where the interface binds the mover it can have a higher one than the crystal and still carry more. An activation energy adds the cost of forming that defect from the lowest state of W in the same cell, with the host's atoms taken from or given to the perfect crystal.", "known_errors": "In random cases without a gap, a second search, twice as hard and on another potential, changed the easiest direction's value by 0.03 eV on average (2% of the mean value), and by over 0.1 eV in 4 of 32, and the other direction's by 0.02 eV on average (1% of the mean value), and by over 0.1 eV in 3 of 32. In tests, mostly of metals' grain boundaries, a new search in a cell of about twice the area changed the easiest direction's value by 0.15 eV on average (8% of the mean value), and by over 0.1 eV in 7 of 12, and the other direction's by 0.13 eV on average (6% of the mean value), and by over 0.1 eV in 3 of 11. One ordered boundary or interface at 0 K isn't a real one, which is more disordered and has many routes.", "lab_check": "This sort missed its lab check, of activation energies along wires' interfaces. Differences between liners or caps were off by 0.39 eV, or 128% of their measured size. Real liners and caps are often amorphous, and ours are crystals.", "clean_interface": {"method": "r²SCAN", "surface_cells_of_wire_and_partner": [4, 3], "angle_between_their_shortest_lattice_vectors_deg": 30.0, "wire_strain_percent": 0, "partner_principal_strains_percent": [0.5, 0.5], "wire_thickness_A": 15.0, "partner_thickness_A": 10.3, "wire_atoms_in_a_full_layer": 12, "wire_atoms_added_at_the_interface": 0, "wires_outer_layers": [{"atoms": 12, "spacing_from_the_partners_first_layer_A": 2.09}], "pairs_across_the_interface": {"Ru-Al": {"shortest_A": 2.83, "within_3.2_A": {"pairs_per_nm2": 11.8, "mean_A": 2.83}}, "Ru-N": {"shortest_A": 2.2, "within_2.6_A": {"pairs_per_nm2": 11.8, "mean_A": 2.2}}}, "work_of_separation_J_m2": 3.52, "work_of_parting_one_layer_within_the_wire_J_m2": 5.36, "found_by": "learned potentials' searches over translations and the number of the wire's atoms, with the lowest forms relaxed in r²SCAN. The orientation and termination were chosen, and the interface was kept sharp."}, "doubts": ["Some of these results are doubtful; see the notes after them."], "in_the_perfect_crystal": [{"defect": "W on a site", "searched": {"PET-MAD": {"starts": 5, "forms": 1}, "r²SCAN": {"forms": 1}}, "forms": [{"form": "A", "W": {"neighbours_A": {"Ru": [2.65, 2.65, 2.65, 2.65, 2.65, 2.65, 2.72, 2.72, 2.72, 2.72, 2.72, 2.72]}, "next_atom_beyond_those_A": 3.78, "Voronoi_volume_A3": 13.7, "from_the_nearest_Ru_site_A": 0.0, "Bader_charge_e": 0.91}, "over_the_lowest_form_eV": {"r²SCAN": 0.0}}], "lowest_form_over_the_lowest_state_of_W_here_eV": {"r²SCAN": 0.0, "PBEsol": 0.0, "RPBE": 0.0}}, {"defect": "W in place of Ru, with one Ru vacancy", "searched": {"PET-MAD": {"starts": 40, "forms": 15, "paths": 51}, "r²SCAN": {"forms": 11, "paths": 4, "further_tops_looked_at": 9}}, "forms": [{"form": "A", "W": {"neighbours_A": {"Ru": [2.65, 2.65, 2.65, 2.65, 2.65, 2.65, 2.72, 2.72, 2.72, 2.72, 2.73, 2.74]}, "next_atom_beyond_those_A": 3.77, "Voronoi_volume_A3": 13.7, "from_the_nearest_Ru_site_A": 0.0, "Bader_charge_e": 0.93}, "emptiest_Ru_site_before_it_was_emptied": {"neighbours_A": {"Ru": [2.64, 2.64, 2.64, 2.64, 2.64, 2.64, 2.7, 2.7, 2.7, 2.7, 2.7, 2.7]}, "next_atom_beyond_those_A": 3.78, "Voronoi_volume_A3": 13.5}, "nearest_atom_to_that_site_now_A": 2.61, "W_to_that_A": 5.41, "over_the_lowest_form_eV": {"r²SCAN": 0.0}}, {"form": "B", "W": {"neighbours_A": {"Ru": [2.63, 2.63, 2.64, 2.64, 2.68, 2.68, 2.68, 2.72, 2.72, 2.77, 2.77]}, "next_atom_beyond_those_A": 3.72, "Voronoi_volume_A3": 14.9, "from_the_nearest_Ru_site_A": 0.08, "Bader_charge_e": 0.89}, "emptiest_Ru_site_before_it_was_emptied": {"neighbours_A": {"Ru": [2.64, 2.64, 2.64, 2.64, 2.64, 2.64, 2.7, 2.7, 2.7, 2.7, 2.7, 2.7]}, "next_atom_beyond_those_A": 3.78, "Voronoi_volume_A3": 13.5}, "nearest_atom_to_that_site_now_A": 2.57, "W_to_that_A": 2.57, "over_the_lowest_form_eV": {"r²SCAN": 0.04}}, {"form": "C", "W": {"neighbours_A": {"Ru": [2.65, 2.65, 2.65, 2.65, 2.65, 2.66, 2.71, 2.72, 2.72, 2.72, 2.72, 2.76]}, "next_atom_beyond_those_A": 3.77, "Voronoi_volume_A3": 13.7, "from_the_nearest_Ru_site_A": 0.0, "Bader_charge_e": 0.91}, "emptiest_Ru_site_before_it_was_emptied": {"neighbours_A": {"Ru": [2.64, 2.64, 2.64, 2.64, 2.64, 2.64, 2.7, 2.7, 2.7, 2.7, 2.7, 2.7]}, "next_atom_beyond_those_A": 3.78, "Voronoi_volume_A3": 13.5}, "nearest_atom_to_that_site_now_A": 2.6, "W_to_that_A": 4.65, "over_the_lowest_form_eV": {"r²SCAN": 0.07}}, {"form": "D", "W": {"neighbours_A": {"Ru": [2.65, 2.65, 2.65, 2.65, 2.66, 2.66, 2.72, 2.72, 2.72, 2.72, 2.73, 2.73]}, "next_atom_beyond_those_A": 3.78, "Voronoi_volume_A3": 13.7, "from_the_nearest_Ru_site_A": 0.0, "Bader_charge_e": 0.91}, "emptiest_Ru_site_before_it_was_emptied": {"neighbours_A": {"Ru": [2.64, 2.64, 2.64, 2.64, 2.64, 2.64, 2.7, 2.7, 2.7, 2.7, 2.7, 2.7]}, "next_atom_beyond_those_A": 3.78, "Voronoi_volume_A3": 13.5}, "nearest_atom_to_that_site_now_A": 2.61, "W_to_that_A": 6.02, "over_the_lowest_form_eV": {"r²SCAN": 0.08}}], "lowest_form_over_the_lowest_state_of_W_here_eV": {"r²SCAN": 2.81, "PBEsol": 3.04, "RPBE": 2.65}, "main_hops": [{"hop": 1, "between_forms": ["B", "B"], "atoms_that_move_A": [["W", 2.49]], "W_at_the_top": {"neighbours_A": {"Ru": [2.45, 2.45, 2.45, 2.46]}, "next_atom_beyond_those_A": 2.98, "Voronoi_volume_A3": 17.3, "Bader_charge_e": 0.87}, "top_over_its_two_ends_eV": {"r²SCAN": [1.81, 1.81]}, "top_over_the_lowest_form_eV": {"r²SCAN": 1.85}}, {"hop": 2, "between_forms": ["C", "B"], "atoms_that_move_A": [["Ru", 2.67]], "Ru_at_the_top": {"neighbours_A": {"Ru": [2.4, 2.44, 2.44, 2.54, 2.79, 2.8, 2.83, 2.84]}, "next_atom_beyond_those_A": 3.45, "Voronoi_volume_A3": 16.7, "Bader_charge_e": 0.08}, "top_over_its_two_ends_eV": {"r²SCAN": [2.29, 2.33]}, "top_over_the_lowest_form_eV": {"r²SCAN": 2.37}}, {"hop": 3, "between_forms": ["D", "A"], "atoms_that_move_A": [["Ru", 2.57]], "Ru_at_the_top": {"neighbours_A": {"Ru": [2.45, 2.45, 2.45, 2.45]}, "next_atom_beyond_those_A": 2.94, "Voronoi_volume_A3": 17.2, "Bader_charge_e": 0.08}, "top_over_its_two_ends_eV": {"r²SCAN": [2.3, 2.38]}, "top_over_the_lowest_form_eV": {"r²SCAN": 2.38}}, {"hop": 4, "between_forms": ["D", "C"], "atoms_that_move_A": [["Ru", 2.69]], "Ru_at_the_top": {"neighbours_A": {"Ru": [2.39, 2.44, 2.44, 2.55, 2.8, 2.81, 2.81, 2.82]}, "next_atom_beyond_those_A": 3.47, "Voronoi_volume_A3": 16.7, "Bader_charge_e": 0.09}, "top_over_its_two_ends_eV": {"r²SCAN": [2.38, 2.38]}, "top_over_the_lowest_form_eV": {"r²SCAN": 2.46}}], "lowest_route_in_any_direction": {"hops_in_a_repeat": 14, "repeat_A": 4.26, "highest_hop": 4, "migration_barrier_eV": {"r²SCAN": 2.46, "PBEsol": 2.52, "RPBE": 2.26}}}, {"defect": "W as an interstitial, or on a site beside an interstitial Ru atom", "not_calculated": "The learned potential put this defect's forms, and any routes that it found, over 1 eV above another's."}], "at_the_interface": [{"defect": "W on a site", "searched": {"PET-MAD": {"starts": 20, "forms": 4}, "r²SCAN": {"forms": 1}}, "forms": [{"form": "A", "W": {"height_A": -0.56, "neighbours_A": {"N": [2.33, 2.33, 2.33], "Ru": [2.59, 2.59, 2.59, 2.89, 2.89, 2.89, 2.97, 2.98, 2.98], "Al": [2.89, 2.89, 2.89]}, "next_atom_beyond_those_A": 3.94, "Voronoi_volume_A3": 13.2, "from_the_nearest_Ru_site_A": 0.52, "Bader_charge_e": 1.21}, "over_the_lowest_form_eV": {"r²SCAN": 0.0}}], "lowest_form_over_the_lowest_state_of_W_here_eV": {"r²SCAN": 0.0, "PBEsol": 0.0, "RPBE": 0.0}}, {"defect": "W in place of Ru, with one Ru vacancy", "searched": {"PET-MAD": {"starts": 88, "forms": 63, "paths": 164}, "r²SCAN": {"forms": 8, "paths": 6, "further_tops_looked_at": 6}}, "forms": [{"form": "A", "W": {"height_A": -0.58, "neighbours_A": {"N": [2.32, 2.32, 2.33], "Ru": [2.6, 2.6, 2.6, 2.95, 2.96, 2.96, 2.98, 2.98, 2.98], "Al": [2.9, 2.9, 2.9]}, "next_atom_beyond_those_A": 3.92, "Voronoi_volume_A3": 13.4, "from_the_nearest_Ru_site_A": 0.51, "Bader_charge_e": 1.24}, "emptiest_Ru_site_before_it_was_emptied": {"height_A": -1.08, "neighbours_A": {"Ru": [2.55, 2.55, 2.55, 2.55, 2.55, 2.55, 2.86, 2.86, 2.86], "N": [2.8, 2.8, 2.8], "Al": [3.23, 3.23, 3.23]}, "next_atom_beyond_those_A": 3.7, "Voronoi_volume_A3": 13.7}, "nearest_atom_to_that_site_now_A": 2.46, "W_to_that_A": 5.43, "over_the_lowest_form_eV": {"r²SCAN": 0.0}}, {"form": "B", "W": {"height_A": -0.97, "neighbours_A": {"N": [2.09]}, "next_atom_beyond_those_A": 2.52, "Voronoi_volume_A3": 13.6, "from_the_nearest_Ru_site_A": 0.13, "Bader_charge_e": 1.09}, "emptiest_Ru_site_before_it_was_emptied": {"height_A": -1.08, "neighbours_A": {"Ru": [2.55, 2.55, 2.55, 2.55, 2.55, 2.55, 2.86, 2.86, 2.86], "N": [2.8, 2.8, 2.8], "Al": [3.23, 3.23, 3.23]}, "next_atom_beyond_those_A": 3.7, "Voronoi_volume_A3": 13.7}, "nearest_atom_to_that_site_now_A": 2.41, "W_to_that_A": 4.67, "over_the_lowest_form_eV": {"r²SCAN": 0.4}}, {"form": "C", "W": {"height_A": -0.92, "neighbours_A": {"N": [2.05]}, "next_atom_beyond_those_A": 2.59, "Voronoi_volume_A3": 13.9, "from_the_nearest_Ru_site_A": 0.17, "Bader_charge_e": 1.09}, "emptiest_Ru_site_before_it_was_emptied": {"height_A": -1.03, "neighbours_A": {"N": [2.2], "Ru": [2.53, 2.55, 2.58, 2.65, 2.71, 2.71, 2.72, 2.72, 2.86], "Al": [2.83]}, "next_atom_beyond_those_A": 3.25, "Voronoi_volume_A3": 13.3}, "nearest_atom_to_that_site_now_A": 1.98, "W_to_that_A": 2.75, "over_the_lowest_form_eV": {"r²SCAN": 0.54}}], "lowest_form_over_the_lowest_state_of_W_here_eV": {"r²SCAN": 0.98, "PBEsol": 1.12, "RPBE": 0.86}, "main_hops": [{"hop": 1, "between_forms": ["one that isn't listed", "one that isn't listed"], "atoms_that_move_A": [["Ru", 2.81]], "Ru_at_the_top": {"height_A": -0.99, "neighbours_A": {"N": [2.15], "Ru": [2.47, 2.47, 2.75, 2.8], "W": [2.55]}, "next_atom_beyond_those_A": 2.92, "Voronoi_volume_A3": 16.2, "Bader_charge_e": 0.09, "moment_muB": 0.75}, "top_over_the_lowest_form_eV": {"r²SCAN": 2.11}}, {"hop": 2, "between_forms": ["one that isn't listed", "one that isn't listed"], "atoms_that_move_A": [["W", 2.9]], "W_at_the_top": {"height_A": -0.96, "neighbours_A": {"N": [2.03], "Ru": [2.4, 2.5, 2.65, 2.74]}, "next_atom_beyond_those_A": 2.82, "Voronoi_volume_A3": 16.1, "Bader_charge_e": 1.06}, "top_over_the_lowest_form_eV": {"r²SCAN": 2.11}}, {"hop": 3, "between_forms": ["C", "B"], "atoms_that_move_A": [["W", 2.68], ["Ru", 2.56]], "W_at_the_top": {"height_A": -0.92, "neighbours_A": {"N": [2.05], "Ru": [2.43, 2.44, 2.55, 2.56]}, "next_atom_beyond_those_A": 2.9, "Voronoi_volume_A3": 15.2, "Bader_charge_e": 1.13, "moment_muB": -0.03}, "top_over_its_two_ends_eV": {"r²SCAN": [1.67, 1.8]}, "top_over_the_lowest_form_eV": {"r²SCAN": 2.2}}], "lowest_route_along_[2-1-10]": {"hops_in_a_repeat": 9, "repeat_A": {"[2-1-10]": 2.7, "[01-10]": 4.68}, "highest_hop": 3, "migration_barrier_eV": {"r²SCAN": 2.2, "PBEsol": 2.47, "RPBE": 2.04}}, "lowest_route_along_[01-10]": {"hops_in_a_repeat": 9, "repeat_A": {"[2-1-10]": 2.7, "[01-10]": 4.68}, "highest_hop": 3, "migration_barrier_eV": {"r²SCAN": 2.2, "PBEsol": 2.47, "RPBE": 2.04}}}, {"defect": "W as an interstitial, or on a site beside an interstitial Ru atom", "not_calculated": "The learned potential put this defect's forms, and any routes that it found, over 1 eV above another's."}], "result": {"in the perfect crystal": {"carried_in_r²SCAN_by": "W in place of Ru, with one Ru vacancy", "activation_energy_eV": {"r²SCAN": 5.27, "PBEsol": 5.56, "RPBE": 4.9}}, "along [2-1-10]": {"carried_in_r²SCAN_by": "W in place of Ru, with one Ru vacancy", "activation_energy_eV": {"r²SCAN": 3.18, "PBEsol": 3.59, "RPBE": 2.9}}, "along [01-10]": {"carried_in_r²SCAN_by": "W in place of Ru, with one Ru vacancy", "activation_energy_eV": {"r²SCAN": 3.18, "PBEsol": 3.59, "RPBE": 2.9}}, "segregation_energy_eV_negative_if_bound": {"r²SCAN": -0.46, "PBEsol": -0.58, "RPBE": -0.35}, "easiest_top_over_the_lowest_state_in_the_perfect_crystal_eV": {"r²SCAN": 2.72, "PBEsol": 3.01, "RPBE": 2.55}, "easiest_direction_less_the_perfect_crystal_eV": {"r²SCAN": -2.08, "PBEsol": -1.97, "RPBE": -2.01}, "agreement": "The methods agree on the sign. In r²SCAN, PBEsol and RPBE the activation energy is lower along the interface. They span 0.11 eV, or 5% of the largest.", "with_the_segregation_energy_counted": {"about": "That difference plus the segregation energy is the change in the activation energy of the flux of W, while it's dilute and in equilibrium with the perfect crystal. A strongly bound one soon fills its sites, and then gains less.", "easiest_direction_less_the_perfect_crystal_eV": {"r²SCAN": -2.55, "PBEsol": -2.55, "RPBE": -2.35}, "agreement": "The methods agree on the sign. In r²SCAN, PBEsol and RPBE that flux has a lower activation energy along the interface. They span 0.20 eV, or 8% of the largest."}, "log10_rates": {"about": "The common logarithm of (kT/h) exp(−E/kT), per second, with that activation energy as E. The prefactor is assumed, and entropies and correlation are left out, so it may be off by a few powers of ten.", "at_100_C": {"easiest direction": {"r²SCAN": -30.1, "PBEsol": -35.6, "RPBE": -26.3, "spread": 9.3}, "perfect crystal": {"r²SCAN": -58.3, "PBEsol": -62.2, "RPBE": -53.3, "spread": 8.9}}, "at_400_C": {"easiest direction": {"r²SCAN": -10.7, "PBEsol": -13.7, "RPBE": -8.6, "spread": 5.1}, "perfect crystal": {"r²SCAN": -26.3, "PBEsol": -28.5, "RPBE": -23.5, "spread": 5.0}}}}, "structures": {"of": "W in place of Ru, with one Ru vacancy, at the interface, relaxed in r²SCAN", "cell_A": [[8.1129, 4.684, 0.0], [-8.1129, 4.684, 0.0], [0.0, 0.0, 25.2926]], "interface_at_z_A": 12.65, "symbols": "N N N Al Al Al N N N Al Al Al N N N Al Al Al Ru Ru Ru Ru Ru Ru Ru Ru Ru Ru Ru Ru N N N Al Al Al N N N Al Al Al N N N Al Al Al N N N Al Al Al N N N Al Al Al N N N Al Al Al N N N Al Al Al N N N Al Al Al N N N Al Al Al Ru Ru Ru Ru Ru Ru Ru Ru Ru Ru Ru Ru Ru Ru Ru Ru Ru Ru Ru Ru Ru Ru Ru Ru Ru Ru Ru Ru Ru Ru Ru Ru Ru Ru Ru Ru Ru Ru Ru Ru Ru Ru Ru Ru Ru Ru Ru Ru Ru Ru Ru Ru Ru Ru Ru Ru Ru Ru Ru Ru Ru Ru Ru Ru Ru Ru Ru Ru Ru Ru W", "lowest_form_A": [[3.61, 0.01, 21.11], [-1.79, 3.13, 21.11], [0.91, 1.56, 21.11], [2.7, 1.58, 21.74], [2.7, 4.67, 21.74], [0.03, 3.13, 21.74], [0.9, 4.7, 21.11], [-4.49, 7.81, 21.11], [-1.8, 6.24, 21.11], [-0.0, 6.27, 21.74], [-0.0, 9.36, 21.74], [-2.68, 7.81, 21.74], [6.31, 4.7, 21.11], [0.92, 7.81, 21.11], [3.61, 6.24, 21.11], [5.41, 6.27, 21.74], [5.41, 9.36, 21.74], [2.73, 7.81, 21.74], [0.45, 0.8, 24.23], [-0.9, 3.12, 24.23], [1.81, 3.13, 24.2], [3.17, 0.78, 24.23], [-2.25, 5.48, 24.23], [-3.6, 7.8, 24.23], [-0.89, 7.81, 24.2], [0.47, 5.47, 24.23], [3.16, 5.48, 24.23], [1.8, 7.8, 24.23], [4.51, 7.81, 24.2], [5.88, 5.47, 24.23], [2.67, 1.65, 13.64], [0.02, 0.03, 13.68], [0.1, 3.12, 13.64], [3.6, 0.02, 14.18], [-1.78, 3.13, 14.18], [0.89, 1.52, 14.3], [3.61, 0.02, 16.1], [-1.78, 3.13, 16.1], [0.91, 1.57, 16.17], [2.72, 1.56, 16.74], [0.0, -0.0, 16.73], [0.0, 3.13, 16.74], [2.71, 1.57, 18.63], [0.01, 0.0, 18.63], [0.01, 3.13, 18.63], [3.61, 0.0, 19.21], [-1.8, 3.13, 19.21], [0.91, 1.56, 19.21], [0.02, 6.23, 13.68], [-2.69, 4.72, 13.68], [-2.72, 7.81, 13.68], [0.88, 4.73, 14.3], [-4.45, 7.82, 14.3], [-1.78, 6.28, 14.21], [0.91, 4.69, 16.17], [-4.5, 7.81, 16.17], [-1.79, 6.26, 16.13], [0.0, 6.26, 16.73], [-2.7, 4.69, 16.69], [-2.69, 7.81, 16.73], [0.01, 6.25, 18.63], [-2.7, 4.69, 18.6], [-2.69, 7.81, 18.63], [0.91, 4.69, 19.21], [-4.49, 7.81, 19.21], [-1.8, 6.25, 19.21], [5.44, 6.23, 13.68], [2.66, 4.62, 13.64], [2.68, 7.81, 13.68], [6.33, 4.66, 14.21], [0.88, 7.81, 14.21], [3.61, 6.24, 14.18], [6.32, 4.68, 16.13], [0.9, 7.81, 16.13], [3.61, 6.24, 16.1], [5.42, 6.25, 16.69], [2.72, 4.7, 16.74], [2.71, 7.81, 16.69], [5.42, 6.25, 18.6], [2.71, 4.69, 18.63], [2.72, 7.81, 18.6], [6.32, 4.7, 19.21], [0.92, 7.81, 19.21], [3.62, 6.25, 19.21], [-0.89, 1.57, 1.03], [-2.26, 3.93, 1.02], [0.45, 3.89, 1.02], [1.83, 1.57, 1.01], [0.46, 0.8, 3.13], [-0.9, 3.13, 3.14], [1.81, 3.13, 3.15], [3.17, 0.78, 3.14], [-0.89, 1.57, 5.3], [-2.25, 3.91, 5.28], [0.46, 3.91, 5.28], [1.81, 1.57, 5.28], [0.45, 0.78, 7.42], [-0.88, 3.13, 7.44], [1.81, 3.13, 7.45], [3.16, 0.8, 7.44], [-0.88, 1.55, 9.56], [-2.22, 3.88, 9.54], [0.5, 3.93, 9.55], [1.77, 1.59, 9.55], [-0.74, 3.12, 11.58], [3.1, 0.93, 11.58], [-3.6, 6.25, 1.03], [-4.97, 8.61, 1.02], [-2.25, 8.57, 1.02], [-0.87, 6.26, 1.02], [-2.24, 5.48, 3.14], [-3.61, 7.81, 3.13], [-0.89, 7.81, 3.16], [0.46, 5.46, 3.13], [-3.6, 6.25, 5.3], [-4.95, 8.59, 5.28], [-2.25, 8.6, 5.28], [-0.89, 6.25, 5.28], [-2.25, 5.47, 7.43], [-3.58, 7.81, 7.42], [-0.89, 7.81, 7.44], [0.45, 5.48, 7.42], [-3.58, 6.27, 9.56], [-4.95, 8.55, 9.55], [-2.21, 8.61, 9.55], [-0.92, 6.28, 9.54], [-2.32, 5.34, 11.6], [-3.36, 7.81, 11.62], [0.34, 9.95, 11.62], [0.34, 5.68, 11.62], [1.81, 6.25, 1.03], [0.44, 8.61, 1.02], [3.16, 8.57, 1.02], [4.54, 6.26, 1.02], [3.17, 5.48, 3.14], [1.8, 7.81, 3.14], [4.52, 7.81, 3.14], [5.87, 5.46, 3.14], [1.81, 6.25, 5.3], [0.46, 8.59, 5.28], [3.16, 8.59, 5.28], [4.51, 6.25, 5.28], [3.15, 5.46, 7.44], [1.82, 7.81, 7.42], [4.51, 7.81, 7.43], [5.87, 5.48, 7.42], [1.79, 6.25, 9.56], [0.45, 8.56, 9.55], [3.17, 8.63, 9.54], [4.48, 6.24, 9.54], [3.08, 5.35, 11.58], [1.96, 7.82, 11.6], [4.51, 7.82, 11.54], [5.79, 5.61, 11.61], [1.81, 3.13, 12.07]], "top_of_the_easiest_route_A": [[3.61, 0.01, 21.11], [-1.79, 3.13, 21.11], [0.91, 1.56, 21.11], [2.7, 1.58, 21.74], [2.7, 4.67, 21.74], [0.03, 3.13, 21.74], [0.9, 4.7, 21.11], [-4.49, 7.81, 21.11], [-1.8, 6.24, 21.11], [-0.0, 6.27, 21.74], [-0.0, 9.36, 21.74], [-2.68, 7.81, 21.74], [6.31, 4.7, 21.11], [0.92, 7.81, 21.11], [3.61, 6.24, 21.11], [5.41, 6.27, 21.74], [5.41, 9.36, 21.74], [2.73, 7.81, 21.74], [0.45, 0.8, 24.23], [-0.9, 3.12, 24.23], [1.81, 3.13, 24.2], [3.17, 0.78, 24.23], [-2.25, 5.48, 24.23], [-3.6, 7.8, 24.23], [-0.89, 7.81, 24.2], [0.47, 5.47, 24.23], [3.16, 5.48, 24.23], [1.8, 7.8, 24.23], [4.51, 7.81, 24.2], [5.88, 5.47, 24.23], [2.44, 1.37, 13.61], [-0.18, -0.19, 13.82], [-0.18, 2.99, 13.73], [3.44, -0.15, 14.21], [-1.97, 3.0, 14.24], [0.64, 1.41, 14.31], [3.5, -0.09, 16.12], [-1.93, 3.03, 16.15], [0.78, 1.46, 16.18], [2.59, 1.46, 16.73], [-0.12, -0.12, 16.74], [-0.11, 3.03, 16.74], [2.64, 1.51, 18.63], [-0.06, -0.06, 18.64], [-0.06, 3.07, 18.63], [3.55, -0.05, 19.21], [-1.85, 3.08, 19.21], [0.84, 1.51, 19.21], [-0.14, 6.07, 13.69], [-2.89, 4.55, 13.57], [-2.9, 7.64, 13.68], [0.76, 4.53, 14.24], [-4.69, 7.64, 14.2], [-1.94, 6.11, 14.23], [0.8, 4.57, 16.14], [-4.64, 7.69, 16.11], [-1.91, 6.14, 16.13], [-0.1, 6.14, 16.73], [-2.82, 4.59, 16.73], [-2.82, 7.69, 16.72], [-0.06, 6.18, 18.63], [-2.76, 4.63, 18.63], [-2.77, 7.74, 18.62], [0.85, 4.64, 19.21], [-4.56, 7.75, 19.22], [-1.86, 6.19, 19.22], [5.28, 6.08, 13.75], [2.55, 4.52, 13.6], [2.54, 7.64, 13.76], [6.13, 4.5, 14.27], [0.74, 7.63, 14.27], [3.47, 6.09, 14.25], [6.18, 4.56, 16.18], [0.79, 7.69, 16.18], [3.5, 6.13, 16.15], [5.3, 6.14, 16.73], [2.6, 4.57, 16.73], [2.6, 7.71, 16.72], [5.35, 6.19, 18.63], [2.65, 4.62, 18.63], [2.66, 7.75, 18.62], [6.25, 4.63, 19.21], [0.86, 7.75, 19.21], [3.56, 6.19, 19.21], [-0.86, 1.6, 1.02], [-2.23, 3.96, 1.02], [0.48, 3.92, 1.02], [1.86, 1.6, 1.01], [0.52, 0.85, 3.14], [-0.84, 3.18, 3.14], [1.87, 3.19, 3.13], [3.22, 0.84, 3.14], [-0.81, 1.65, 5.28], [-2.15, 4.0, 5.29], [0.54, 4.0, 5.27], [1.91, 1.66, 5.27], [0.58, 0.9, 7.41], [-0.75, 3.23, 7.45], [1.93, 3.29, 7.36], [3.3, 0.9, 7.41], [-0.71, 1.64, 9.61], [-2.07, 4.02, 9.54], [0.61, 4.06, 9.55], [1.97, 1.74, 9.45], [-0.56, 3.16, 11.64], [2.02, 3.42, 11.56], [-3.57, 6.28, 1.02], [-4.93, 8.64, 1.02], [-2.22, 8.6, 1.01], [-0.84, 6.29, 1.01], [-2.18, 5.53, 3.13], [-3.54, 7.87, 3.13], [-0.83, 7.87, 3.15], [0.52, 5.52, 3.13], [-3.5, 6.33, 5.27], [-4.85, 8.68, 5.28], [-2.15, 8.69, 5.29], [-0.8, 6.34, 5.27], [-2.12, 5.58, 7.42], [-3.46, 7.92, 7.41], [-0.78, 7.94, 7.43], [0.57, 5.59, 7.42], [-3.46, 6.36, 9.54], [-4.75, 8.7, 9.52], [-2.06, 8.77, 9.58], [-0.76, 6.44, 9.53], [-2.13, 5.56, 11.55], [-3.28, 7.88, 11.6], [-0.37, 8.95, 11.72], [0.41, 5.78, 11.62], [1.84, 6.28, 1.02], [0.48, 8.64, 1.01], [3.19, 8.6, 1.01], [4.57, 6.28, 1.01], [3.23, 5.53, 3.13], [1.86, 7.87, 3.12], [4.58, 7.87, 3.13], [5.93, 5.52, 3.13], [1.9, 6.33, 5.27], [0.56, 8.68, 5.29], [3.26, 8.68, 5.28], [4.61, 6.34, 5.28], [3.29, 5.58, 7.43], [1.97, 7.91, 7.37], [4.64, 7.94, 7.43], [5.99, 5.59, 7.43], [1.92, 6.38, 9.54], [0.68, 8.72, 9.46], [3.3, 8.78, 9.56], [4.64, 6.42, 9.55], [3.29, 5.52, 11.54], [2.12, 7.83, 11.69], [4.73, 8.1, 11.61], [5.81, 5.78, 11.7], [1.82, 0.87, 11.72]]}, "notes_on_the_results": {"doubts": ["For W in place of Ru, with one Ru vacancy, at the interface: at its highest point in either direction the two sides have sheared by 0.4 Å, which one defect couldn't do to a wide interface, so that barrier may depend on the cell's width."]}, "run_times": ["search for forms and paths on the learned potential PET-MAD, 18 runs (95 to 156 atoms): 2 to 2,807 s each on 8 vCPUs (AMD EPYC, Intel Xeon).", "search for forms and paths on the learned potential PET-MAD, 2 runs (155 to 157 atoms): 1,354 to 8,336 s each on 16 vCPUs (AMD EPYC).", "force constants on the learned potential PET-MAD, from which DFT's optimiser starts, 6 runs (155 to 156 atoms): 49 to 273 s each on 8 vCPUs (AMD EPYC, Intel Xeon).", "r²SCAN relaxations of forms, paths and saddles in the DFT code, 9 runs (155 to 156 atoms): 11 to 112 s each on one H100.", "r²SCAN single point, with a search for lower electronic states, in the DFT code, 7 runs (155 to 156 atoms): 49 to 92 s each on one H100.", "PBEsol stresses of the perfect crystal, for its lattice, in the DFT code (2 atoms): 13 s on 16 vCPUs (AMD EPYC).", "PBEsol single point, with a search for lower electronic states, in the DFT code, 3 runs (155 to 156 atoms): 26 to 27 s each on one H100.", "RPBE stresses of the perfect crystal, for its lattice, in the DFT code (2 atoms): 13 s on 16 vCPUs (AMD EPYC).", "RPBE single point, with a search for lower electronic states, in the DFT code, 3 runs (155 to 156 atoms): 30 to 38 s each on one H100.", "r²SCAN single point, with a search for lower electronic states, in the DFT code (156 atoms): 51 s on one H200.", "PBEsol single point, with a search for lower electronic states, in the DFT code (156 atoms): 24 s on one H200.", "RPBE single point, with a search for lower electronic states, in the DFT code (156 atoms): 26 s on one H200.", "r²SCAN relaxations of forms, paths and saddles in the DFT code, 19 runs (95 to 96 atoms): 252 to 1,654 s each on 8 vCPUs (AMD EPYC, Intel Xeon).", "r²SCAN single point, with a search for lower electronic states, in the DFT code, 10 runs (95 to 96 atoms): 584 to 4,119 s each on 8 vCPUs (AMD EPYC, Intel Xeon).", "PBEsol single point, with a search for lower electronic states, in the DFT code, 5 runs (95 to 96 atoms): 355 to 1,427 s each on 8 vCPUs (AMD EPYC, Intel Xeon).", "RPBE single point, with a search for lower electronic states, in the DFT code, 5 runs (95 to 96 atoms): 338 to 463 s each on 8 vCPUs (AMD EPYC)."]}